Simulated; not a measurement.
{"material": "P2₁/c As₂Se₃(010) on P-4m2 InGaAs₂(100) [zincblende (110)]", "family": "junctions of semiconductors and insulators", "design": {"substrate": "InGaAs2", "film": "As2Se3", "fit": 1}, "method": "One abrupt interface between two stoichiometric slabs in vacuum, at 0 K, with the film strained to the substrate. Indices are on the axes of each space group's standard setting. Each crystal was relaxed beforehand in r²SCAN+rVV10 in VASP. The learned potential PET-MAD ranked its faces and endings, and with D3 chose the arrangement, and but for magnetic metals and some other magnets set the film's thinning and inner displacements and each slab's far face, which DFT holds as they are. r²SCAN+rVV10 in our DFT code (PAW, 480 eV, dipole correction) relaxed up to 6 Å on each side of the interface, and the same atoms of each slab alone, for up to three pairs of endings. The values are those of the pair with the highest work of separation less the cost of its two cuts, which is the potential's less what the bare slabs gain in DFT. Band edges are those of the unstrained bulk crystals in HSE06, plus any spin–orbit shift from r²SCAN in VASP, lined up by the atoms' potentials in each slab's middle, and followed to the interface along any field there.", "check_against_measurements": {"summary": "The valence offsets were compared with published measurements on 103 pairs, whatever face was measured, and the conduction offsets on 40, many of them derived from measured gaps. They were 0.91 and 0.93 eV off (root mean square). Half of the valence offsets were within 0.38 eV, but 19 missed by over 1 eV, and the worst by 3.9 eV. Sorted afterwards, those with a face that is said to be made neutral by a partly filled plane, or with a warning of a field, did no better than predicting no change, and those with a gap of over 6 eV were about 1.2 eV off. The work and the dipole are unchecked. About a fifth of the library was added after this comparison: most of its magnets, ordered alloys and semimetals, every crystal of over 24 atoms, and those with Pr, Nd or a noble gas.", "properties": {"valence offset": {"bar": "missed, with a mean error in a change of 0.92 eV, against a bar of 0.35 and 1.76 for predicting no change", "least_change_taken_as_resolved": "0.95 eV"}, "conduction offset": {"bar": "missed, with a mean error in a change of 0.70 eV, against a bar of 0.35 and 1.42 for predicting no change", "least_change_taken_as_resolved": "0.95 eV"}}}, "warnings": ["Under this face, InGaAs₂'s ordered cell has planes with unlike shares of In and Ga, where a random alloy's are alike. So its bare levels and the values belong to this ordering and ending, and needn't be the alloy's.", "InGaAs₂ is a small ordered cell, which stands for a crystal whose mixed atoms are usually disordered. Its gap and band edges may differ from a random one's by a few tenths of an eV.", "Nothing tests how far the two crystals would react in time, or whether this interface could be grown. Other faces, endings or oxygen contents can give very different values."], "substrate": {"formula": "InGaAs2", "space_group": "P-4m2", "lattice_lengths_A": [4.129, 4.129, 5.929], "face": "(100)", "cells_in_the_ending": 1, "outer_planes_before_relaxing": "InAs, GaAs at 2.1 Å", "on_the_relaxed_bare_face": "each element's outermost atom lies at a depth of 0.0 Å for As, 0.6 Å for In and 2.2 Å for Ga", "hse06_gap_eV": 0.56, "r2scan_rvv10_gap_without_spin_orbit_coupling_eV": 0.33, "spin_orbit_coupling_included": true, "bare_ionisation_energy_eV": 4.96, "bare_electron_affinity_eV": 4.4}, "film": {"formula": "As2Se3", "space_group": "P2_1/c", "lattice_lengths_A": [4.306, 9.982, 12.828], "face": "(010)", "cells_in_the_ending": 1, "outer_planes_before_relaxing": "Se₂, As₂Se at 1.0 Å, As₂Se at 2.2 Å, Se₂ at 3.0 Å", "on_the_relaxed_bare_face": "each element's outermost atom lies at a depth of 0.0 Å for Se and 0.9 Å for As", "note": "The lattice lengths are the unstrained crystal's, and the bare levels the strained film's.", "hse06_gap_eV": 1.96, "r2scan_rvv10_gap_without_spin_orbit_coupling_eV": 1.47, "spin_orbit_coupling_included": true, "bare_ionisation_energy_eV": 5.59, "bare_electron_affinity_eV": 3.62}, "fit": "1 cell of As₂Se₃(010) on 2 of InGaAs₂(100), with [100] along [010], in 49.0 Å² and 98 atoms; the film is strained by −2.1% and −4.2% in the plane and +1.9% along its normal", "values": {"valence_offset_eV": -0.91, "conduction_offset_eV": 0.5, "work_of_separation_J_per_m2": 0.43, "shortest_distance_across_A": 2.97, "interface_dipole_eV": -0.28, "alignment": "straddling (type I), with the lower conduction edge in InGaAs₂ and the higher valence edge in InGaAs₂"}, "standard_errors": {}, "definitions": {"valence_offset_eV": "The film's valence edge less the substrate's.", "conduction_offset_eV": "The film's conduction edge less the substrate's.", "work_of_separation_J_per_m2": "The energy to part the interface into two relaxed slabs, with the film still strained.", "shortest_distance_across_A": "The shortest distance between an atom of the substrate and one of the film.", "interface_dipole_eV": "How far joining raises the film's levels against the substrate's, from where a common vacuum level puts them."}, "search": ["the learned potential PET-MAD, with D3's dispersion, relaxed 32 placings of 2 pairs of endings, and has a work of separation of 0.41 J/m² for this one", "InGaAs₂ ends, before relaxing and in one cell of its face, in InAs, GaAs at 2.1 Å", "As₂Se₃ ends, before relaxing and in one cell of its face, in Se₂, As₂Se at 1.0 Å, As₂Se at 2.2 Å, Se₂ at 3.0 Å", "InGaAs₂'s indices are on its ordered cell's axes, and its (100) is the (110) face of its parent zincblende"], "other_endings": ["in the same DFT with InGaAs₂ ending in GaAs, InAs at 2.1 Å, which ranks 0.08 J/m² behind: valence offset −0.76 eV, conduction offset +0.64 eV, dipole −0.36 eV and work of separation 0.34 J/m², with a bare ionisation energy of 5.18 eV for InGaAs₂ and Se–Ga nearest across (its joined cell's furthest atom, of Ga, moved 0.48 Å)"], "bonding": "shortest distance across 2.97 Å (Se–In, the film's atom first); contacts within 1.17 times their covalent radii and 0.7 Å of both atoms' shortest: Se–In 2.0 per nm² at 2.97 Å", "structure": {"cell_A": [[4.129, 0.0, 0.0], [0.0, 11.858, 0.0], [0.0, 0.0, 64.0]], "symbols": "Ga As In As Ga As In As Ga As In As Ga As In As Ga As In As Ga As In As Ga As In As Ga As In As Ga As In As Ga As In As Ga As In As Ga As In As Se Se As As Se Se As As Se Se Se Se As As Se Se As As Se Se Se Se As As Se Se As As Se Se Se Se As As Se Se As As Se Se Se Se As As Se Se As As Se Se", "substrate_atoms": 48, "positions_from_the_learned_potential_A": [[2.06, 2.57, 8.43], [4.12, 1.47, 7.66], [0.0, 0.03, 9.89], [2.06, 4.35, 10.09], [2.07, 2.94, 12.13], [0.0, 1.56, 12.06], [0.0, 0.0, 14.16], [2.06, 4.33, 14.16], [2.06, 2.96, 16.23], [0.0, 1.6, 16.23], [0.0, 0.0, 18.29], [2.06, 4.33, 18.29], [2.06, 2.96, 20.36], [0.0, 1.6, 20.36], [0.0, 0.0, 22.42], [2.06, 4.33, 22.42], [2.06, 2.96, 24.49], [0.0, 1.6, 24.49], [4.11, 0.03, 26.58], [2.08, 4.31, 26.56], [2.03, 3.0, 28.68], [4.12, 1.62, 28.7], [0.14, 11.5, 30.39], [1.94, 4.22, 30.85], [2.06, 8.5, 8.43], [4.12, 7.4, 7.66], [0.0, 5.96, 9.89], [2.06, 10.27, 10.09], [2.07, 8.87, 12.13], [0.0, 7.49, 12.06], [0.0, 5.93, 14.16], [2.06, 10.26, 14.16], [2.06, 8.89, 16.23], [0.0, 7.53, 16.23], [0.0, 5.93, 18.29], [2.06, 10.26, 18.29], [2.06, 8.89, 20.36], [0.0, 7.53, 20.36], [0.0, 5.93, 22.42], [2.06, 10.26, 22.42], [2.06, 8.89, 24.49], [0.0, 7.53, 24.49], [0.02, 5.91, 26.54], [2.05, 10.28, 26.52], [2.11, 8.94, 28.59], [0.03, 7.56, 28.58], [4.0, 5.73, 30.41], [2.2, 10.01, 30.77], [2.24, 1.73, 56.34], [2.26, 7.01, 56.15], [3.76, 0.06, 55.46], [3.8, 8.68, 55.28], [0.27, 4.4, 55.28], [2.33, 10.33, 54.25], [1.74, 2.75, 54.24], [1.69, 5.96, 54.08], [0.2, 1.09, 53.39], [0.19, 7.66, 53.17], [3.96, 4.12, 51.28], [3.96, 10.67, 50.98], [2.45, 5.81, 50.38], [2.41, 9.03, 50.14], [1.8, 1.42, 50.18], [3.87, 7.36, 49.12], [0.34, 3.09, 49.16], [0.39, 11.73, 48.92], [1.89, 4.73, 48.33], [1.89, 10.05, 48.01], [2.1, 1.74, 46.21], [2.1, 7.05, 45.9], [3.6, 0.05, 45.3], [3.65, 8.69, 45.05], [0.13, 4.44, 45.11], [2.19, 10.36, 44.02], [1.59, 2.77, 44.09], [1.53, 5.98, 43.84], [0.04, 1.12, 43.24], [0.03, 7.67, 42.92], [3.96, 4.12, 41.11], [3.96, 10.67, 40.81], [2.45, 5.81, 40.21], [2.41, 9.03, 39.97], [1.8, 1.42, 40.01], [3.87, 7.36, 38.95], [0.34, 3.09, 38.99], [0.39, 11.73, 38.75], [1.89, 4.73, 38.16], [1.89, 10.05, 37.84], [2.21, 1.82, 35.94], [2.19, 7.03, 35.77], [3.72, 0.12, 35.15], [3.71, 8.67, 34.93], [0.23, 4.42, 34.72], [2.24, 10.39, 34.06], [1.76, 2.81, 33.72], [1.69, 6.04, 33.64], [0.1, 1.14, 32.98], [0.16, 7.72, 32.73]], "relaxed_positions_A": [[2.06, 2.57, 8.43], [4.12, 1.47, 7.66], [0.0, 0.03, 9.89], [2.06, 4.35, 10.09], [2.07, 2.94, 12.13], [0.0, 1.56, 12.06], [0.0, 0.0, 14.16], [2.06, 4.33, 14.16], [2.06, 2.96, 16.23], [0.0, 1.6, 16.23], [0.0, 0.0, 18.29], [2.06, 4.33, 18.29], [2.06, 2.96, 20.36], [0.0, 1.6, 20.36], [0.0, 0.0, 22.42], [2.06, 4.33, 22.42], [2.06, 2.96, 24.49], [0.0, 1.6, 24.49], [4.11, 0.03, 26.58], [2.08, 4.3, 26.57], [2.03, 3.0, 28.68], [4.11, 1.62, 28.7], [0.13, 11.5, 30.41], [1.94, 4.2, 30.88], [2.06, 8.5, 8.43], [4.12, 7.4, 7.66], [0.0, 5.96, 9.89], [2.06, 10.27, 10.09], [2.07, 8.87, 12.13], [0.0, 7.49, 12.06], [0.0, 5.93, 14.16], [2.06, 10.26, 14.16], [2.06, 8.89, 16.23], [0.0, 7.53, 16.23], [0.0, 5.93, 18.29], [2.06, 10.26, 18.29], [2.06, 8.89, 20.36], [0.0, 7.53, 20.36], [0.0, 5.93, 22.42], [2.06, 10.26, 22.42], [2.06, 8.89, 24.49], [0.0, 7.53, 24.49], [0.02, 5.91, 26.54], [2.05, 10.27, 26.52], [2.1, 8.93, 28.59], [0.02, 7.54, 28.59], [3.99, 5.72, 30.43], [2.19, 10.0, 30.76], [2.28, 1.7, 56.32], [2.3, 6.98, 56.13], [3.8, 0.02, 55.44], [3.83, 8.65, 55.26], [0.31, 4.37, 55.26], [2.36, 10.29, 54.23], [1.78, 2.72, 54.22], [1.73, 5.93, 54.06], [0.24, 1.05, 53.37], [0.22, 7.63, 53.15], [4.0, 4.09, 51.26], [4.0, 10.64, 50.96], [2.49, 5.78, 50.36], [2.44, 9.0, 50.12], [1.84, 1.39, 50.16], [3.9, 7.32, 49.1], [0.38, 3.05, 49.14], [0.42, 11.7, 48.9], [1.93, 4.7, 48.31], [1.93, 10.01, 47.99], [2.14, 1.7, 46.19], [2.14, 7.02, 45.88], [3.64, 0.01, 45.28], [3.69, 8.66, 45.03], [0.17, 4.41, 45.09], [2.23, 10.33, 44.0], [1.62, 2.73, 44.07], [1.57, 5.95, 43.82], [0.08, 1.09, 43.22], [0.07, 7.64, 42.9], [4.0, 4.09, 41.09], [4.0, 10.64, 40.79], [2.49, 5.78, 40.19], [2.44, 9.0, 39.95], [1.84, 1.39, 39.99], [3.9, 7.32, 38.93], [0.38, 3.05, 38.97], [0.42, 11.7, 38.73], [1.93, 4.7, 38.14], [1.93, 10.01, 37.82], [2.21, 1.82, 35.94], [2.18, 7.04, 35.76], [3.73, 0.14, 35.14], [3.71, 8.69, 34.94], [0.24, 4.43, 34.76], [2.27, 10.4, 34.03], [1.76, 2.82, 33.71], [1.67, 6.07, 33.64], [0.09, 1.16, 32.95], [0.14, 7.74, 32.73]], "largest_force_eV_per_A": 0.021}, "run_times": ["structure search with the learned potential PET-MAD and D3 (98 atoms): 205 s on 16 vCPUs (AMD EPYC).", "r²SCAN+rVV10 potentials and edges of a bulk crystal in our DFT code, 2 runs (4 to 20 atoms): 6 to 7 s each on 16 vCPUs (AMD EPYC).", "HSE06 band edges of a bulk crystal in our DFT code, 2 runs (4 to 20 atoms): 7 to 35 s each on 16 vCPUs (AMD EPYC).", "r²SCAN+rVV10 relaxation of a slab in our DFT code, 5 runs (48 to 98 atoms): 38 to 348 s each on 16 vCPUs (Intel Xeon).", "r²SCAN+rVV10 single point of a slab in our DFT code, 5 runs (48 to 98 atoms): 53 to 255 s each on 16 vCPUs (Intel Xeon)."]}